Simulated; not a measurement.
{"material": "P-3m1 SrMg₂As₂(0001) on Amm2 BaTiO₃(010)", "family": "junctions of semiconductors and insulators", "design": {"substrate": "BaTiO3 Amm2", "film": "SrMg2As2", "fit": 1}, "method": "One abrupt interface between two stoichiometric slabs in vacuum, at 0 K, with the film strained to the substrate. Indices are on the axes of each space group's standard setting. Each crystal was relaxed beforehand in r²SCAN+rVV10 in VASP. The learned potential PET-MAD ranked its faces and endings, and with D3 chose the arrangement, and but for magnetic metals and some other magnets set the film's thinning and inner displacements and each slab's far face, which DFT holds as they are. r²SCAN+rVV10 in our DFT code (PAW, 480 eV, dipole correction) relaxed up to 6 Å on each side of the interface, and the same atoms of each slab alone, for up to three pairs of endings. The values are those of the pair with the highest work of separation less the cost of its two cuts, which is the potential's less what the bare slabs gain in DFT. Band edges are those of the unstrained bulk crystals in HSE06, plus any spin–orbit shift from r²SCAN in VASP, lined up by the atoms' potentials in each slab's middle, and followed to the interface along any field there.", "check_against_measurements": {"summary": "The valence offsets were compared with published measurements on 103 pairs, whatever face was measured, and the conduction offsets on 40, many of them derived from measured gaps. They were 0.91 and 0.93 eV off (root mean square). Half of the valence offsets were within 0.38 eV, but 19 missed by over 1 eV, and the worst by 3.9 eV. Sorted afterwards, those with a face that is said to be made neutral by a partly filled plane, or with a warning of a field, did no better than predicting no change, and those with a gap of over 6 eV were about 1.2 eV off. The work and the dipole are unchecked. About a fifth of the library was added after this comparison: most of its magnets, ordered alloys and semimetals, every crystal of over 24 atoms, and those with Pr, Nd or a noble gas.", "properties": {"valence offset": {"bar": "missed, with a mean error in a change of 0.92 eV, against a bar of 0.35 and 1.76 for predicting no change", "least_change_taken_as_resolved": "0.95 eV"}, "conduction offset": {"bar": "missed, with a mean error in a change of 0.70 eV, against a bar of 0.35 and 1.42 for predicting no change", "least_change_taken_as_resolved": "0.95 eV"}}}, "warnings": ["Nothing tests how far the two crystals would react in time, or whether this interface could be grown. Other faces, endings or oxygen contents can give very different values."], "caution": "Some of these results are doubtful; see the notes after them.", "substrate": {"formula": "BaTiO3", "space_group": "Amm2", "lattice_lengths_A": [3.972, 5.668, 5.683], "face": "(010)", "cells_in_the_ending": 1, "outer_planes_before_relaxing": "O, BaTiO at 1.4 Å, O₂ at 2.8 Å (the cut goes through a plane of O₂, and leaves it partly filled, with O)", "on_the_relaxed_bare_face": "each element's outermost atom lies at a depth of 0.0 Å for O, 1.1 Å for Ba and 1.2 Å for Ti", "hse06_gap_eV": 3.52, "r2scan_rvv10_gap_without_spin_orbit_coupling_eV": 2.44, "spin_orbit_coupling_included": true, "bare_ionisation_energy_eV": 6.99, "bare_electron_affinity_eV": 3.47}, "film": {"formula": "SrMg2As2", "space_group": "P-3m1", "lattice_lengths_A": [4.402, 4.402, 7.389], "face": "(0001)", "cells_in_the_ending": 1, "outer_planes_before_relaxing": "Mg, As at 0.8 Å, Sr at 2.7 Å", "on_the_relaxed_bare_face": "each element's outermost atom lies at a depth of 0.0 Å for Mg, 0.5 Å for As and 2.5 Å for Sr", "note": "The lattice lengths are the unstrained crystal's, and the bare levels the strained film's.", "hse06_gap_eV": 1.86, "r2scan_rvv10_gap_without_spin_orbit_coupling_eV": 1.7, "spin_orbit_coupling_included": true, "bare_ionisation_energy_eV": 4.51, "bare_electron_affinity_eV": 2.65}, "fit": "5 cells of SrMg₂As₂(0001) on 4 of BaTiO₃(010), with [1-100] along [100], in 90.3 Å² and 215 atoms; the film is strained by +4.2% and +3.3% in the plane and −2.0% along its normal", "values": {"valence_offset_eV": 3.09, "conduction_offset_eV": 1.44, "work_of_separation_J_per_m2": 0.95, "shortest_distance_across_A": 1.95, "interface_dipole_eV": 0.62, "alignment": "staggered (type II), with the lower conduction edge in BaTiO₃ and the higher valence edge in SrMg₂As₂"}, "standard_errors": {"valence_offset_eV": 0.2, "conduction_offset_eV": 0.2, "interface_dipole_eV": 0.2}, "definitions": {"valence_offset_eV": "The film's valence edge less the substrate's.", "conduction_offset_eV": "The film's conduction edge less the substrate's.", "work_of_separation_J_per_m2": "The energy to part the interface into two relaxed slabs, with the film still strained.", "shortest_distance_across_A": "The shortest distance between an atom of the substrate and one of the film.", "interface_dipole_eV": "How far joining raises the film's levels against the substrate's, from where a common vacuum level puts them.", "standard_errors": "Rough allowances for tied endings, a field in a slab, charge in r²SCAN's bands or a semimetal's gap on the k-mesh. They aren't statistical, and leave out the method's own error."}, "search": ["the learned potential PET-MAD, with D3's dispersion, relaxed 32 placings, and has a work of separation of 1.06 J/m² for this one", "BaTiO₃ ends, before relaxing and in one cell of its face, in O, BaTiO at 1.4 Å, O₂ at 2.8 Å (the cut goes through a plane of O₂, and leaves it partly filled, with O)", "SrMg₂As₂ ends, before relaxing and in one cell of its face, in Mg, As at 0.8 Å, Sr at 2.7 Å"], "other_endings": [], "bonding": "shortest distance across 1.95 Å (Mg–O, the film's atom first); contacts within 1.17 times their covalent radii and 0.7 Å of both atoms' shortest: Mg–O 4.4 per nm² at 1.95–2.07 Å, As–Ba 3.3 per nm² at 3.52–3.82 Å, Mg–Ba 1.1 per nm² at 3.90 Å", "structure": {"cell_A": [[-7.943, 0.0, 0.0], [-3.972, -11.367, 0.0], [0.0, 0.0, 56.0]], "symbols": "O Ba Ti O O O Ba Ti O O O Ba Ti O O O Ba Ti O O O Ba Ti O O O Ba Ti O O O Ba Ti O O O Ba Ti O O O Ba Ti O O O Ba Ti O O O Ba Ti O O O Ba Ti O O O Ba Ti O O O Ba Ti O O O Ba Ti O O O Ba Ti O O O Ba Ti O O O Ba Ti O O O Ba Ti O O O Ba Ti O O O Ba Ti O O O Ba Ti O O O Ba Ti O O O Ba Ti O O O Ba Ti O O O Ba Ti O O O Ba Ti O O O Ba Ti O O Mg As Sr As Mg Mg As Sr As Mg Mg As Sr As Mg Mg As Sr As Mg Mg As Sr As Mg Mg As Sr As Mg Mg As Sr As Mg Mg As Sr As Mg Mg As Sr As Mg Mg As Sr As Mg Mg As Sr As Mg Mg As Sr As Mg Mg As Sr As Mg Mg As Sr As Mg Mg As Sr As Mg", "substrate_atoms": 140, "positions_from_the_learned_potential_A": [[-5.96, -4.27, 7.55], [-7.94, -5.68, 8.61], [-5.95, -3.06, 8.8], [-7.95, -2.67, 8.71], [-5.96, -4.17, 10.22], [-5.96, -1.25, 10.1], [-7.94, -2.83, 11.6], [-5.95, -0.08, 11.54], [-7.95, -5.62, 11.55], [-5.96, -1.33, 12.96], [-5.96, -4.17, 13.01], [-7.94, -5.68, 14.4], [-5.96, -2.9, 14.4], [-7.94, -2.76, 14.4], [-5.96, -4.17, 15.79], [-5.96, -1.33, 15.84], [-7.94, -2.83, 17.23], [-5.96, -0.06, 17.23], [-7.94, -5.61, 17.23], [-5.96, -1.33, 18.63], [-5.96, -4.17, 18.67], [-7.94, -5.68, 20.07], [-5.96, -2.9, 20.07], [-7.94, -2.76, 20.07], [-5.95, -4.14, 21.47], [-5.95, -1.31, 21.57], [-7.96, -2.81, 22.82], [-6.02, -0.01, 22.89], [-7.9, -5.59, 22.96], [-5.91, -1.2, 24.42], [-5.93, -4.19, 24.34], [-7.9, -5.63, 25.96], [-6.05, -2.84, 25.52], [-7.94, -2.62, 25.58], [-5.94, -3.62, 27.09], [-1.99, -4.27, 7.55], [-3.97, -5.68, 8.61], [-1.98, -3.06, 8.8], [-3.98, -2.67, 8.71], [-1.99, -4.17, 10.22], [-1.99, -1.25, 10.1], [-3.97, -2.83, 11.6], [-1.98, -0.08, 11.54], [-3.97, -5.62, 11.55], [-1.99, -1.33, 12.96], [-1.99, -4.17, 13.01], [-3.97, -5.68, 14.4], [-1.99, -2.9, 14.4], [-3.97, -2.76, 14.4], [-1.99, -4.17, 15.79], [-1.99, -1.33, 15.84], [-3.97, -2.83, 17.23], [-1.99, -0.06, 17.23], [-3.97, -5.61, 17.23], [-1.99, -1.33, 18.63], [-1.99, -4.17, 18.67], [-3.97, -5.68, 20.07], [-1.99, -2.9, 20.07], [-3.97, -2.76, 20.07], [-1.98, -4.18, 21.46], [-1.98, -1.33, 21.57], [-3.98, -2.79, 22.85], [-2.06, -0.05, 22.95], [-3.92, -5.6, 22.96], [-1.95, -1.19, 24.41], [-1.98, -4.1, 24.23], [-4.03, -5.49, 25.96], [-2.01, -2.94, 25.59], [-3.86, -2.62, 25.66], [-1.93, -4.2, 26.91], [-5.96, -9.95, 7.55], [-7.94, -11.36, 8.61], [-5.95, -8.74, 8.8], [-7.95, -8.35, 8.71], [-5.96, -9.85, 10.22], [-5.96, -6.93, 10.1], [-7.94, -8.51, 11.6], [-5.95, -5.77, 11.54], [-7.95, -11.3, 11.55], [-5.96, -7.01, 12.96], [-5.96, -9.85, 13.01], [-7.94, -11.36, 14.4], [-5.96, -8.58, 14.4], [-7.94, -8.45, 14.4], [-5.96, -9.85, 15.79], [-5.96, -7.01, 15.84], [-7.94, -8.52, 17.23], [-5.96, -5.74, 17.23], [-7.94, -11.29, 17.23], [-5.96, -7.01, 18.63], [-5.96, -9.85, 18.67], [-7.94, -11.36, 20.07], [-5.96, -8.58, 20.07], [-7.94, -8.45, 20.07], [-5.95, -9.84, 21.47], [-5.95, -7.01, 21.56], [-7.94, -8.48, 22.89], [-6.02, -5.76, 22.96], [-7.91, -11.25, 22.95], [-5.93, -6.92, 24.39], [-5.91, -9.82, 24.27], [-8.03, -11.27, 25.99], [-5.98, -8.72, 25.68], [-7.81, -8.35, 25.73], [-5.91, -10.03, 26.97], [-9.93, -9.95, 7.55], [-11.91, -11.36, 8.61], [-9.92, -8.74, 8.8], [-3.98, -8.35, 8.71], [-9.93, -9.85, 10.22], [-9.93, -6.93, 10.1], [-3.97, -8.51, 11.6], [-9.92, -5.77, 11.54], [-3.97, -11.3, 11.55], [-9.93, -7.01, 12.96], [-9.93, -9.85, 13.01], [-3.97, -11.36, 14.4], [-9.93, -8.58, 14.4], [-3.97, -8.45, 14.4], [-9.93, -9.85, 15.79], [-9.93, -7.01, 15.84], [-3.97, -8.52, 17.23], [-9.93, -5.74, 17.23], [-3.97, -11.29, 17.23], [-9.93, -7.01, 18.63], [-9.93, -9.85, 18.67], [-3.97, -11.36, 20.07], [-9.93, -8.58, 20.07], [-3.97, -8.45, 20.07], [-9.92, -9.85, 21.48], [-9.92, -7.02, 21.6], [-4.01, -8.47, 22.86], [-2.05, -5.71, 22.94], [-11.86, -11.27, 22.94], [-9.89, -6.85, 24.51], [-9.95, -9.78, 24.31], [-11.87, -11.32, 25.9], [-10.04, -8.53, 25.59], [-3.99, -8.27, 25.74], [-9.93, -9.59, 27.02], [-8.33, -11.29, 48.45], [-9.66, -9.02, 47.92], [-7.01, -9.02, 45.96], [-8.33, -11.29, 44.1], [-9.66, -9.02, 43.32], [-8.33, -11.29, 41.42], [-9.66, -9.02, 40.64], [-7.01, -9.02, 38.75], [-8.33, -11.29, 36.86], [-9.66, -9.02, 36.08], [-8.33, -11.29, 34.18], [-9.65, -9.03, 33.43], [-7.06, -9.07, 31.58], [-4.38, -0.03, 29.55], [-9.69, -9.12, 28.88], [-8.33, -2.2, 48.45], [-5.69, -11.29, 47.92], [-10.98, -11.29, 45.96], [-8.33, -2.2, 44.1], [-5.69, -11.29, 43.32], [-8.33, -2.2, 41.42], [-5.68, -11.29, 40.64], [-10.98, -11.29, 38.75], [-8.33, -2.2, 36.86], [-5.69, -11.29, 36.08], [-8.33, -2.2, 34.18], [-5.69, -11.3, 33.43], [-10.98, -11.35, 31.43], [-8.38, -2.01, 29.46], [-5.82, -10.84, 28.84], [-8.33, -6.74, 48.45], [-1.72, -4.47, 47.92], [-7.01, -4.47, 45.96], [-8.33, -6.75, 44.1], [-1.71, -4.47, 43.32], [-8.33, -6.75, 41.42], [-1.71, -4.47, 40.64], [-7.01, -4.47, 38.75], [-8.33, -6.75, 36.86], [-1.71, -4.47, 36.08], [-8.33, -6.75, 34.18], [-1.7, -4.46, 33.43], [-7.06, -4.42, 31.53], [-8.32, -6.71, 29.43], [-1.75, -4.28, 28.85], [-4.36, -4.47, 48.45], [-5.69, -2.2, 47.92], [-3.03, -2.2, 45.96], [-4.36, -4.47, 44.1], [-5.69, -2.2, 43.32], [-4.36, -4.47, 41.42], [-5.68, -2.2, 40.64], [-3.03, -2.2, 38.75], [-4.36, -4.47, 36.86], [-5.69, -2.2, 36.08], [-4.36, -4.47, 34.18], [-5.69, -2.2, 33.42], [-3.03, -2.15, 31.42], [-4.3, -4.58, 29.81], [-5.79, -2.61, 28.79], [-4.36, -9.02, 48.45], [-5.69, -6.75, 47.92], [-3.03, -6.75, 45.96], [-4.36, -9.02, 44.1], [-5.69, -6.75, 43.32], [-4.36, -9.02, 41.42], [-5.68, -6.75, 40.64], [-3.03, -6.75, 38.75], [-4.36, -9.02, 36.86], [-5.69, -6.75, 36.08], [-4.36, -9.02, 34.18], [-5.7, -6.74, 33.41], [-2.92, -6.74, 31.55], [-4.32, -8.96, 29.92], [-5.67, -6.79, 29.39]], "relaxed_positions_A": [[-5.96, -4.27, 7.55], [-7.94, -5.68, 8.61], [-5.95, -3.06, 8.8], [-7.95, -2.67, 8.71], [-5.96, -4.17, 10.22], [-5.96, -1.25, 10.1], [-7.94, -2.83, 11.6], [-5.95, -0.08, 11.54], [-7.95, -5.62, 11.55], [-5.96, -1.33, 12.96], [-5.96, -4.17, 13.01], [-7.94, -5.68, 14.4], [-5.96, -2.9, 14.4], [-7.94, -2.76, 14.4], [-5.96, -4.17, 15.79], [-5.96, -1.33, 15.84], [-7.94, -2.83, 17.23], [-5.96, -0.06, 17.23], [-7.94, -5.61, 17.23], [-5.96, -1.33, 18.63], [-5.96, -4.17, 18.67], [-7.94, -5.68, 20.07], [-5.96, -2.9, 20.07], [-7.94, -2.76, 20.07], [-5.95, -4.14, 21.46], [-5.95, -1.32, 21.54], [-7.96, -2.81, 22.83], [-6.02, -0.02, 22.88], [-7.9, -5.6, 22.93], [-5.91, -1.21, 24.4], [-5.91, -4.22, 24.33], [-7.89, -5.63, 25.97], [-6.03, -2.86, 25.5], [-7.94, -2.66, 25.53], [-5.95, -3.58, 27.09], [-1.99, -4.27, 7.55], [-3.97, -5.68, 8.61], [-1.98, -3.06, 8.8], [-3.98, -2.67, 8.71], [-1.99, -4.17, 10.22], [-1.99, -1.25, 10.1], [-3.97, -2.83, 11.6], [-1.98, -0.08, 11.54], [-3.97, -5.62, 11.55], [-1.99, -1.33, 12.96], [-1.99, -4.17, 13.01], [-3.97, -5.68, 14.4], [-1.99, -2.9, 14.4], [-3.97, -2.76, 14.4], [-1.99, -4.17, 15.79], [-1.99, -1.33, 15.84], [-3.97, -2.83, 17.23], [-1.99, -0.06, 17.23], [-3.97, -5.61, 17.23], [-1.99, -1.33, 18.63], [-1.99, -4.17, 18.67], [-3.97, -5.68, 20.07], [-1.99, -2.9, 20.07], [-3.97, -2.76, 20.07], [-1.98, -4.18, 21.44], [-1.98, -1.34, 21.55], [-3.98, -2.81, 22.86], [-2.05, -0.05, 22.95], [-3.92, -5.61, 22.92], [-1.96, -1.19, 24.41], [-1.98, -4.1, 24.19], [-4.05, -5.52, 26.06], [-2.0, -2.96, 25.59], [-3.87, -2.65, 25.62], [-1.94, -4.24, 26.88], [-5.96, -9.95, 7.55], [-7.94, -11.36, 8.61], [-5.95, -8.74, 8.8], [-7.95, -8.35, 8.71], [-5.96, -9.85, 10.22], [-5.96, -6.93, 10.1], [-7.94, -8.51, 11.6], [-5.95, -5.77, 11.54], [-7.95, -11.3, 11.55], [-5.96, -7.01, 12.96], [-5.96, -9.85, 13.01], [-7.94, -11.36, 14.4], [-5.96, -8.58, 14.4], [-7.94, -8.45, 14.4], [-5.96, -9.85, 15.79], [-5.96, -7.01, 15.84], [-7.94, -8.52, 17.23], [-5.96, -5.74, 17.23], [-7.94, -11.29, 17.23], [-5.96, -7.01, 18.63], [-5.96, -9.85, 18.67], [-7.94, -11.36, 20.07], [-5.96, -8.58, 20.07], [-7.94, -8.45, 20.07], [-5.95, -9.84, 21.45], [-5.95, -7.01, 21.54], [-7.93, -8.48, 22.89], [-6.02, -5.77, 22.96], [-7.91, -11.26, 22.92], [-5.93, -6.94, 24.38], [-5.91, -9.83, 24.24], [-8.02, -11.29, 25.98], [-5.98, -8.74, 25.68], [-7.83, -8.38, 25.68], [-5.93, -10.07, 26.93], [-9.93, -9.95, 7.55], [-11.91, -11.36, 8.61], [-9.92, -8.74, 8.8], [-3.98, -8.35, 8.71], [-9.93, -9.85, 10.22], [-9.93, -6.93, 10.1], [-3.97, -8.51, 11.6], [-9.92, -5.77, 11.54], [-3.97, -11.3, 11.55], [-9.93, -7.01, 12.96], [-9.93, -9.85, 13.01], [-3.97, -11.36, 14.4], [-9.93, -8.58, 14.4], [-3.97, -8.45, 14.4], [-9.93, -9.85, 15.79], [-9.93, -7.01, 15.84], [-3.97, -8.52, 17.23], [-9.93, -5.74, 17.23], [-3.97, -11.29, 17.23], [-9.93, -7.01, 18.63], [-9.93, -9.85, 18.67], [-3.97, -11.36, 20.07], [-9.93, -8.58, 20.07], [-3.97, -8.45, 20.07], [-9.92, -9.86, 21.46], [-9.91, -7.03, 21.58], [-4.01, -8.48, 22.87], [-2.05, -5.72, 22.95], [-11.86, -11.28, 22.92], [-9.89, -6.85, 24.5], [-9.94, -9.8, 24.28], [-11.85, -11.33, 25.92], [-10.02, -8.56, 25.58], [-3.99, -8.31, 25.7], [-9.92, -9.61, 26.99], [-8.37, -11.29, 48.44], [-9.69, -9.02, 47.91], [-7.04, -9.02, 45.95], [-8.36, -11.29, 44.09], [-9.69, -9.02, 43.3], [-8.36, -11.29, 41.41], [-9.69, -9.01, 40.63], [-7.04, -9.02, 38.74], [-8.36, -11.29, 36.85], [-9.69, -9.02, 36.07], [-8.36, -11.29, 34.17], [-9.68, -9.03, 33.4], [-7.08, -9.07, 31.56], [-4.43, -0.06, 29.48], [-9.71, -9.13, 28.87], [-8.37, -2.19, 48.44], [-5.72, -11.29, 47.91], [-11.01, -11.29, 45.95], [-8.36, -2.2, 44.09], [-5.72, -11.29, 43.3], [-8.36, -2.19, 41.41], [-5.72, -11.29, 40.63], [-11.01, -11.29, 38.74], [-8.36, -2.2, 36.85], [-5.72, -11.29, 36.07], [-8.36, -2.19, 34.17], [-5.72, -11.3, 33.4], [-11.02, -11.33, 31.43], [-8.43, -1.97, 29.36], [-5.84, -10.89, 28.83], [-8.37, -6.74, 48.44], [-1.75, -4.47, 47.91], [-7.04, -4.47, 45.95], [-8.36, -6.74, 44.09], [-1.74, -4.47, 43.3], [-8.36, -6.74, 41.41], [-1.74, -4.47, 40.63], [-7.04, -4.47, 38.74], [-8.36, -6.74, 36.85], [-1.74, -4.47, 36.07], [-8.36, -6.74, 34.17], [-1.73, -4.45, 33.39], [-7.07, -4.42, 31.53], [-8.35, -6.7, 29.35], [-1.78, -4.28, 28.84], [-4.39, -4.47, 48.44], [-5.72, -2.2, 47.91], [-3.07, -2.2, 45.95], [-4.39, -4.47, 44.09], [-5.72, -2.2, 43.3], [-4.39, -4.47, 41.41], [-5.72, -2.19, 40.63], [-3.07, -2.2, 38.74], [-4.39, -4.47, 36.85], [-5.72, -2.2, 36.07], [-4.39, -4.47, 34.17], [-5.72, -2.19, 33.39], [-3.07, -2.15, 31.43], [-4.34, -4.58, 29.75], [-5.8, -2.56, 28.8], [-4.39, -9.01, 48.44], [-5.72, -6.74, 47.91], [-3.07, -6.74, 45.95], [-4.39, -9.02, 44.09], [-5.72, -6.74, 43.3], [-4.39, -9.01, 41.41], [-5.72, -6.74, 40.63], [-3.07, -6.74, 38.74], [-4.39, -9.02, 36.85], [-5.72, -6.74, 36.07], [-4.39, -9.01, 34.17], [-5.73, -6.74, 33.38], [-2.96, -6.74, 31.54], [-4.35, -8.94, 29.81], [-5.69, -6.78, 29.36]], "largest_force_eV_per_A": 0.038}, "notes_on_the_results": {"warnings": ["BaTiO₃'s bare levels, and so the dipole, are those of its partly filled plane, and may be far from a real surface's. So may the line-up, where the crystals hardly bond.", "In r²SCAN's narrower gaps the two crystals' bands overlap, so charge that passes between them may make the offsets too small."]}, "run_times": ["structure search with the learned potential PET-MAD and D3 (215 atoms): 290 s on 16 vCPUs (Intel Xeon).", "r²SCAN+rVV10 potentials and edges of a bulk crystal in our DFT code, 2 runs (5 atoms): 5 to 17 s each on 16 vCPUs (AMD EPYC, Intel Xeon).", "HSE06 band edges of a bulk crystal in our DFT code, 2 runs (5 atoms): 12 to 19 s each on 16 vCPUs (AMD EPYC, Intel Xeon).", "r²SCAN+rVV10 relaxation of a slab in our DFT code, 3 runs (75 to 215 atoms): 26 to 744 s each on 16 vCPUs (Intel Xeon).", "r²SCAN+rVV10 single point of a slab in our DFT code, 3 runs (75 to 215 atoms): 38 to 502 s each on 16 vCPUs (Intel Xeon)."]}